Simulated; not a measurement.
{"property": "segregation of a dopant, solute or vacancy to a planar fault", "host": "RhAl", "host_structure": "B2", "fault": "antiphase boundary on (1 1 0), with a shift of 1/2[1 -1 1]", "guest": "Si on a site of Rh", "series": ["Guests on sites of Rh at the antiphase boundary on (1 1 0), with a shift of 1/2[1 -1 1] in B2 RhAl"], "definition": "A segregation energy is that of the cell with the guest at a site, less that with it at the reference, 11.6 Å from the fault's middle. A negative one means that the fault binds the guest. As the clean fault relaxed, its two sides moved 0.8 Å sideways from the ideal structure's.", "method": "r²SCAN, with plane waves and PAW, in a fixed periodic cell of 132 sites, in which the faults lie 23 Å apart and the guest 8.4 Å from its images. The learned potential PET-MAD, which knows no charge, relaxed 15 starts, with the guest or its neighbours pushed off each site. r²SCAN relaxed every atom, from each ideal site and from a form off it, keeping each start's symmetry. The plane waves faded out smoothly about a cutoff of 450 eV, with Gaussian smearing of 0.2 eV, and energies are taken to zero width. It was relaxed on 3×3×1 k-points, and its energy is on 9×8×2. The DFT code's search for lower electronic states ran on each final structure, on the coarser mesh, and included magnetic ones. PBEsol and RPBE repeated the main sites as single points on r²SCAN's structures, at 360 and 360 eV. The structures were scaled by 0.998 for PBEsol and 1.014 for RPBE, which brings the pure host to that functional's own volume. There is no spin–orbit coupling, and no vibration or temperature. Neighbours are listed out to 3.15 Å, or to 1.22 times the nearest one's distance if that is more.", "known_errors": "These segregation energies haven't been checked against measurements. Wider or longer cells, or denser k-meshes, moved the energies of ten substitutional solutes in nonmagnetic elemental metals by 0.005 eV (5%) on average, and at most by 0.02. Larger cells weren't tried in compounds. A search with three times the starts and no symmetry changed one of 13 cases drawn at random, none of them an interstitial, by over 0.01 eV. That was Ni in TiN, by 0.06, which can leave its site in several directions. A metal's expansion is an estimate, corrected by the finer mesh's stress and a guessed stiffness, and can differ by 0.05 Å from its relaxed structure's.", "segregation_energy_on_the_site_nearest_the_fault's_middle_eV": {"r2SCAN": -1.5, "PBEsol": -1.396, "RPBE": -1.272}, "agreement": "The methods agree on the sign. They span 0.228, or 16% of their mean size.", "sites": [{"height_ang": 1.15, "segregation_energy_eV": {"r2SCAN": -1.5, "PBEsol": -1.396, "RPBE": -1.272}, "r2SCAN": {"without_the_guest": {"neighbours_ang": "2 Al at 2.518, 1 Al at 2.560, 2 Al at 2.568, 2 Al at 2.594, 1 Rh at 2.924, 2 Rh at 2.979, 2 Rh at 2.995, 1 Rh at 3.028", "bader_charge_e": -2.16}, "neighbours_ang": "1 Al at 2.523, 1 Rh at 2.542, 1 Rh at 2.560, 1 Al at 2.604, 1 Al at 2.619, 1 Al at 2.732, 1 Al at 2.747, 1 Al at 2.839, 1 Al at 2.855, 1 Rh at 2.903, 1 Rh at 2.968, 1 Rh at 3.071", "move_off_the_site_ang": 0.41, "bader_charge_e": -0.94, "segregation_on_the_coarser_mesh_eV": -1.547}}, {"height_ang": 3.26, "segregation_energy_eV": {"r2SCAN": -0.456, "PBEsol": -0.396, "RPBE": -0.356}, "r2SCAN": {"without_the_guest": {"neighbours_ang": "2 Al at 2.539, 4 Al at 2.580, 2 Al at 2.648, 1 Rh at 2.924, 1 Rh at 2.955, 1 Rh at 2.972, 2 Rh at 2.979, 1 Rh at 3.028", "bader_charge_e": -2.08}, "neighbours_ang": "1 Rh at 2.568, 2 Al at 2.584, 2 Al at 2.647, 2 Al at 2.655, 1 Rh at 2.762, 1 Al at 2.767, 1 Al at 2.772, 1 Rh at 2.932, 1 Rh at 2.953", "move_off_the_site_ang": 0.31, "bader_charge_e": -0.96, "segregation_on_the_coarser_mesh_eV": -0.513}}, {"height_ang": 5.34, "segregation_energy_eV": {"r2SCAN": -0.096}, "r2SCAN": {"without_the_guest": {"neighbours_ang": "2 Al at 2.559, 4 Al at 2.580, 2 Al at 2.621, 1 Rh at 2.955, 2 Rh at 2.971, 3 Rh at 2.978", "bader_charge_e": -2.09}, "neighbours_ang": "2 Al at 2.570, 2 Al at 2.632, 2 Al at 2.639, 1 Rh at 2.697, 2 Al at 2.729, 1 Rh at 2.742, 2 Rh at 2.933", "move_off_the_site_ang": 0.24, "bader_charge_e": -1.07, "segregation_on_the_coarser_mesh_eV": -0.141}}, {"height_ang": 9.54, "segregation_energy_eV": {"r2SCAN": 0.001}, "r2SCAN": {"without_the_guest": {"neighbours_ang": "6 Al at 2.579, 2 Al at 2.587, 3 Rh at 2.974, 3 Rh at 2.979", "bader_charge_e": -2.13}, "neighbours_ang": "2 Al at 2.603, 2 Al at 2.616, 2 Al at 2.623, 2 Al at 2.651, 1 Rh at 2.897, 1 Rh at 2.911, 1 Rh at 2.920, 1 Rh at 2.948, 1 Rh at 3.032, 1 Rh at 3.051", "move_off_the_site_ang": 0.07, "bader_charge_e": -1.21, "segregation_on_the_coarser_mesh_eV": -0.014}}, {"height_ang": 11.64, "role": "the reference", "stands_at_eV": 0.0, "r2SCAN": {"without_the_guest": {"neighbours_ang": "8 Al at 2.580, 6 Rh at 2.978", "bader_charge_e": -2.14}, "neighbours_ang": "4 Al at 2.619, 4 Al at 2.624, 2 Rh at 2.933, 3 Rh at 2.974, 1 Rh at 2.977", "move_off_the_site_ang": 0.0, "bader_charge_e": -1.22}}], "relaxation_volume_at_the_reference_from_the_cell's_pressure_r2SCAN_ang3": 3.1, "clean_fault_r2SCAN": {"energy_mJ_per_m2": 744, "expansion_along_the_normal_ang": 0.2, "volume_for_each_site_ang3": 13.33}, "perfect_crystal_r2SCAN": {"space_group": "Pm-3m (221)", "unstrained_cell_to_which_the_indices_refer": {"a_ang": 2.979, "b_ang": 2.979, "c_ang": 2.979, "alpha": 90.0, "beta": 90.0, "gamma": 90.0}, "bulk_modulus_at_fixed_shape_and_sites_GPa": 213}, "structures_r2SCAN": {"about": "The atoms are those nearest the guest, in Å from it, with z along the fault's normal.", "cell_ang": [[0.0, 8.425, 0.0], [-8.936, 0.0, 0.0], [-1.489, 0.828, 23.366]], "at_a_height_of_1.15_ang": ["Si 0.000 0.000 0.000", "Al -0.024 1.412 -2.091", "Rh 1.438 -0.789 -1.942", "Rh -1.477 -0.783 -1.938", "Al 1.552 -2.070 0.299", "Al -1.591 -2.058 0.299", "Al 1.470 2.286 0.281", "Al -1.510 2.277 0.282", "Al 1.479 0.115 2.421", "Al -1.521 0.115 2.413", "Rh 2.874 0.171 0.374", "Rh -2.939 0.172 0.379", "Rh -0.020 -1.937 2.384", "Rh -0.020 2.189 2.457", "Al -0.024 -2.922 -1.926", "Al 2.968 1.317 -1.936", "Al -3.016 1.316 -1.934", "Rh -0.023 -4.061 0.377", "Al -0.023 -0.747 -4.048", "Rh 1.474 3.403 -2.029", "Rh -1.518 3.401 -2.029", "Rh 2.958 -1.998 2.465", "Rh -2.999 -1.998 2.465", "Rh 2.951 2.199 2.454", "Rh -2.992 2.199 2.455", "Rh -0.022 0.099 4.531", "Rh 1.480 1.350 -4.132", "Al 2.975 -2.914 -1.948", "Rh -1.526 1.350 -4.133", "Al -3.020 -2.912 -1.946"], "at_the_reference": ["Si 0.000 0.000 0.000", "Al 1.504 -2.143 -0.001", "Al -1.504 2.144 0.000", "Al -1.504 -2.143 -0.001", "Al 1.504 2.144 0.001", "Al -1.505 0.002 2.150", "Al -1.506 0.000 -2.149", "Al 1.505 0.001 2.149", "Al 1.505 -0.001 -2.150", "Rh 2.933 0.000 -0.001", "Rh -2.934 0.001 0.001", "Rh -0.001 -2.101 2.103", "Rh 0.000 2.101 -2.103", "Rh 0.000 -2.104 -2.105", "Rh 0.000 2.105 2.105", "Rh 2.978 -2.104 2.105", "Rh -2.978 -2.104 2.106", "Rh 2.978 2.105 -2.106", "Rh -2.978 2.105 -2.105", "Rh 0.000 -4.212 0.000", "Rh 2.977 -2.107 -2.107", "Rh 2.978 2.107 2.105", "Rh -2.979 -2.106 -2.105", "Rh -2.978 2.107 2.107", "Rh 0.000 -0.001 -4.213", "Rh 0.000 0.001 4.213"]}, "run_times": ["r²SCAN relaxation of the perfect crystal, in the DFT code (2 atoms): 13 s on 8 vCPUs (AMD EPYC).", "a search of a boundary's structures on the learned potential PET-MAD (22 atoms): 45 s on 16 vCPUs (AMD EPYC).", "r²SCAN relaxation of a fault, with single points of it and of the perfect crystal, in the DFT code (22 atoms): 514 s on 16 vCPUs (AMD EPYC).", "a search of a guest's sites and forms on the learned potential PET-MAD (132 atoms): 62 s on 16 vCPUs (AMD EPYC).", "r²SCAN runs of the wide cell without a guest, in the DFT code, 2 runs (132 atoms): 329 to 498 s each on 16 vCPUs (AMD EPYC, Intel Xeon).", "r²SCAN relaxation and single point of a guest at one site, in the DFT code, 10 runs (132 atoms): 814 to 2,090 s each on 16 vCPUs (AMD EPYC, AMD EPYC 9755, Intel Xeon, Intel Xeon 6975P-C).", "PBEsol search for the perfect crystal's volume, in the DFT code (2 atoms): 5 s on 8 vCPUs (AMD EPYC).", "PBEsol single points on r²SCAN's structures, in the DFT code, 3 runs (132 atoms): 362 to 785 s each on 16 vCPUs (AMD EPYC 9755, AMD EPYC 9R45, Intel Xeon 6975P-C).", "RPBE search for the perfect crystal's volume, in the DFT code (2 atoms): 7 s on 8 vCPUs (AMD EPYC).", "RPBE single points on r²SCAN's structures, in the DFT code, 3 runs (132 atoms): 554 to 631 s each on 16 vCPUs (Intel Xeon 6975P-C)."]}